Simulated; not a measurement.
{"formula": "La8Sn3Bi3", "space_group": "C2", "property": "Bader charges", "method": {"name": "r²SCAN+rVV10, with Bader's analysis of the density", "program": "our DFT code", "known_error": "In our tests on over 100 crystals, our DFT code's and VASP's mean charges of an element differed by 0.01 e in the median, and by about 0.3 e at most, in perchlorates, where our DFT code's match a calculation with all the electrons."}, "notes": ["A Bader charge is not an oxidation state: in a salt it's usually smaller, and in an alloy it also counts how the atoms share the space.", "Our own script averages the atoms' charges, and gives any maximum of the density on a bond between two like atoms of a non-metal or metalloid to those atoms.", "Electrons between the atoms, as in an electride, count as an atom's unless the density has a maximum there.", "The values leave out spin–orbit coupling."], "caution": "The crystal's structure or ground state is in some doubt; see the notes after the results.", "values": {"mean_charges_e": {"La": 1.31, "Sn": -1.86, "Bi": -1.65}, "mean_basin_volumes_Å3": {"La": 26.4, "Sn": 43.1, "Bi": 44.1}}, "structure": {"cell": {"a": 13.877, "b": 9.807, "c": 9.807, "beta": 134.87}, "sites": [["La", "4c", 0.0733, 0, 0.7581], ["La", "4c", 0.0732, 0.6401, 0.8942], ["La", "4c", 0.1738, 0.247, 0.2414], ["La", "4c", 0.1796, 0.3884, 0.6124], ["Sn", "2a", 0, 0.9412, 0], ["Sn", "4c", 0.124, 0.32, 0.8741], ["Bi", "2b", 0, 0.6961, 0.5], ["Bi", "4c", 0.2495, 0.0675, 0.623]], "relaxed_in": "r²SCAN+rVV10", "starting_structure": "a guess, made by putting other elements into another crystal's structure, and relaxing or resizing it with learned potentials"}, "ground_state": {"method": "r²SCAN+rVV10", "program": "our DFT code", "energy_above_hull_meV_per_atom": 5, "magnetic_order": "ferromagnetic", "kind_of_order_is_decided_in_this_method": false}, "notes_on_the_results": {"notes": ["The remaining notes are on the crystal's structure and ground state.", "The magnetic order is undecided, since the lowest states are too close to rank with confidence. DFT often gives a metal weak moments that the real one lacks, so this one's may not be real."]}, "run_times": {"this_property": ["Our DFT code, r²SCAN+rVV10 single point with Bader charges (14 atoms, 192 k-points, spin-polarised): 3.0 min on 16 vCPUs (AMD EPYC)."]}}